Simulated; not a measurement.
{"material": "amorphous Ge₃₇Ga₁₅Sb₆S₄₂", "family": "chalcogenide glasses", "design": {"Ge": 37, "As": 0, "Sb": 6, "Si": 0, "Ga": 15, "chalcogens": {"S": 100}}, "nominal_atomic_percent": {"Ge": 37, "Ga": 15, "Sb": 6, "S": 42.0}, "method": "One small cell of this glass, which a learned potential quenched from the melt. r²SCAN-D3 in the DFT code relaxed the atoms without spin, in a cell whose volume the potential had set, and HSE06 was run on the result. A gap lies between a cell's highest filled and lowest empty levels at Γ. The gap without tail states leaves about four orbitals per hundred atoms out of each band. The formation energy is from the elements' crystals, with no correction. The quench is many orders of magnitude faster than any real melt's, and the glass has no hydrogen or pores, so a deposited film may be denser or lighter. This composition may crystallise or unmix when it is really melted. In tests r²SCAN-D3 lowered the potential's resting cells by 20 to 75 meV/atom, so the potential's structures are approximate.", "check_against_measurements": "None of these values has been checked against measurements.", "atoms_in_the_cell": {"Ga": 13, "Ge": 30, "S": 34, "Sb": 5}, "shows_crystalline_order": false, "formation_energy_ev_per_atom": -0.246, "r2scan_gap_ev": 0.562, "r2scan_gap_without_tail_states_ev": 1.403, "hse06_gap_ev": 0.822, "hse06_gap_without_tail_states_ev": 1.752, "relaxation": {"converged": true, "steps": 12, "energy_change_ev": -2.715, "largest_force_left_ev_per_angstrom": 0.052}, "structure_from_the_learned_potential": {"cubic_cell_side_angstrom": 12.58, "positions_angstrom": {"Ga": [[11.302, 11.25, 0.324], [8.827, 9.176, 9.179], [1.053, 4.47, 5.173], [5.396, 8.724, 7.628], [11.551, 1.342, 3.431], [4.426, 5.456, 0.767], [11.742, 2.415, 7.451], [8.764, 5.439, 0.714], [10.282, 2.17, 0.317], [7.827, 1.655, 3.407], [0.891, 4.051, 1.418], [0.055, 10.747, 3.82], [6.57, 6.939, 10.457]], "Ge": [[4.487, 4.113, 9.715], [3.64, 6.833, 5.403], [11.405, 0.737, 5.752], [12.289, 6.211, 1.156], [1.54, 8.1, 1.397], [2.004, 9.93, 12.191], [0.484, 11.233, 7.956], [9.362, 0.923, 9.794], [7.846, 10.811, 2.656], [11.451, 4.286, 10.658], [3.893, 2.723, 3.11], [7.944, 12.147, 4.706], [10.511, 9.366, 6.148], [6.235, 3.512, 3.38], [2.13, 2.969, 9.326], [8.883, 2.906, 6.025], [4.09, 0.195, 9.429], [9.697, 11.667, 6.334], [9.995, 8.338, 11.403], [2.78, 10.765, 8.79], [6.61, 0.162, 1.614], [3.457, 11.909, 0.209], [1.412, 7.903, 5.309], [8.858, 7.71, 7.061], [5.78, 4.955, 7.654], [6.553, 1.166, 9.485], [5.84, 11.341, 12.165], [5.578, 9.745, 2.867], [6.575, 5.209, 5.135], [5.774, 7.468, 4.188]], "S": [[9.566, 0.099, 12.221], [3.208, 3.487, 0.992], [2.882, 0.895, 11.242], [10.353, 9.307, 0.843], [6.584, 4.834, 1.55], [11.756, 6.563, 11.502], [3.161, 1.559, 7.839], [12.522, 12.267, 2.078], [10.303, 6.067, 2.197], [3.335, 4.581, 5.149], [5.326, 9.316, 0.627], [9.819, 2.57, 2.516], [2.973, 9.108, 10.294], [4.171, 6.784, 7.689], [10.823, 9.409, 3.947], [4.487, 6.06, 11.079], [0.747, 11.975, 5.728], [9.255, 3.852, 11.682], [6.98, 8.626, 5.942], [0.609, 4.167, 7.385], [9.77, 3.37, 8.097], [0.752, 2.869, 3.474], [6.444, 9.124, 9.635], [12.466, 2.673, 12.404], [8.806, 5.126, 5.287], [1.816, 9.356, 3.457], [9.013, 11.492, 8.555], [5.947, 2.85, 10.879], [0.101, 10.671, 11.207], [0.069, 6.354, 4.414], [3.402, 6.972, 2.071], [7.538, 5.661, 8.881], [3.74, 10.059, 6.866], [8.011, 7.318, 12.218]], "Sb": [[0.004, 8.593, 7.573], [6.396, 2.221, 6.96], [12.298, 0.836, 9.463], [5.538, 12.346, 5.708], [4.232, 12.511, 2.908]]}}, "structure_relaxed_by_dft": {"cubic_cell_side_angstrom": 12.58, "positions_angstrom": {"Ga": [[11.111, 11.409, 0.502], [8.615, 9.215, 9.225], [1.12, 4.387, 5.196], [5.19, 8.684, 7.682], [11.558, 1.354, 3.492], [4.567, 5.404, 0.722], [11.729, 2.291, 7.6], [8.906, 5.527, 0.487], [10.433, 2.394, 0.349], [7.955, 1.727, 3.09], [1.084, 3.946, 1.631], [0.001, 10.69, 3.867], [6.466, 6.835, 10.381]], "Ge": [[4.401, 3.893, 9.682], [3.649, 6.94, 5.394], [11.323, 0.678, 5.794], [12.53, 6.118, 1.221], [1.651, 8.022, 1.481], [1.93, 9.897, 12.293], [0.442, 11.162, 7.963], [9.28, 0.905, 9.613], [7.975, 10.956, 2.44], [11.974, 4.197, 10.75], [4.073, 2.875, 3.486], [8.086, 12.291, 4.546], [10.404, 9.228, 5.935], [6.477, 3.686, 3.41], [1.873, 2.874, 9.261], [8.973, 3.028, 6.06], [3.922, 0.198, 9.482], [9.656, 11.53, 6.268], [9.859, 8.547, 11.473], [2.693, 10.733, 8.923], [6.756, 0.268, 1.341], [3.513, 11.869, 0.106], [1.339, 7.823, 5.308], [8.65, 7.835, 6.934], [5.728, 4.834, 7.635], [6.442, 0.896, 9.62], [5.869, 11.471, 11.969], [5.83, 9.809, 2.532], [6.677, 5.401, 5.225], [5.791, 7.644, 4.199]], "S": [[9.673, 0.396, 12.268], [3.397, 3.494, 1.255], [2.608, 0.805, 11.279], [9.534, 9.848, 1.016], [6.736, 5.104, 1.616], [0.004, 6.252, 11.547], [2.825, 1.351, 7.842], [12.527, 12.25, 2.146], [10.404, 6.253, 1.987], [3.391, 4.648, 5.072], [5.409, 9.34, 0.388], [10.011, 2.727, 2.554], [2.622, 8.96, 10.346], [4.053, 6.702, 7.653], [10.841, 9.313, 3.768], [4.451, 5.929, 11.053], [0.711, 11.983, 5.705], [9.459, 3.932, 11.581], [6.752, 8.879, 5.996], [0.62, 4.05, 7.386], [9.729, 3.213, 8.177], [0.892, 2.718, 3.6], [6.217, 9.038, 9.654], [0.105, 2.648, 12.545], [8.852, 5.887, 5.644], [1.835, 9.302, 3.507], [8.565, 11.467, 8.281], [6.013, 2.84, 10.821], [12.434, 10.41, 11.547], [12.58, 6.224, 4.51], [3.566, 6.956, 2.065], [7.489, 5.671, 8.791], [3.504, 9.962, 6.969], [7.929, 7.314, 12.068]], "Sb": [[12.479, 8.578, 7.473], [6.551, 2.036, 6.989], [12.069, 0.525, 9.507], [5.673, 12.295, 5.656], [4.562, 12.314, 2.829]]}}, "run_times": ["a learned potential's quench at 0.5 K/ps in LAMMPS, 4 melts to a run, 4 runs (400 atoms): 7,050 to 7,410 s each on 4 vCPUs (AMD EPYC).", "a learned potential's quench of 6 small cells in LAMMPS (78 atoms): 271 s on 4 vCPUs (AMD EPYC).", "r²SCAN-D3 relaxation, 6 runs (78 to 82 atoms): 110 to 239 s each on 16 vCPUs (AMD EPYC, Intel Xeon).", "r²SCAN-D3 single point, 6 runs (78 to 82 atoms): 8 to 22 s each on 16 vCPUs (AMD EPYC, Intel Xeon).", "HSE06 single point, 6 runs (78 to 82 atoms): 20 to 51 s each on 16 vCPUs (AMD EPYC, Intel Xeon)."]}